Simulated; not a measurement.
{"formula": "Ti5WMn6", "space_group": "Cmmm", "property": "orbital make-up of the electronic states", "method": {"name": "r²SCAN, with Löwdin's projections of the states", "program": "our DFT code", "known_error": "In our tests on 61 crystals, our DFT code and VASP agreed within 0.05 eV on a centre and 1 point on a share nine times in ten, but another choice of orbitals often changes a share by 10 to 60% of itself, and typically moves a centre by 0.1 eV, or by 0.3 for an early metal's d and 0.7 for a metal's p."}, "notes": ["Our DFT code projects the states on free atoms' orbitals, made orthogonal by Löwdin's method, and our own script averages over energy, so counts and shares are approximate.", "A shell's centre is the mean energy of the middle 80% of its filled states, over all its element's atoms, and its marks are the means around their 10% and 90% points. Its count includes its share of the bonds, so a formally empty shell has one too.", "Energies are from the Fermi level, and states are counted down to −12 eV, or −17 for Ti 3d and W 5d. A shell may have gaps between its marks, so its centre is a mean and needn't be a level. Weight in a distant band can pull a mark far out, and the centre too.", "Densities of states are of both spins, and are converged to about 5%, except beside narrow peaks and in dips. Those at the Fermi level are averaged over about 0.1 eV, so beside a steep edge they take in its tail.", "The rest of the states lies in shells that aren't named, such as most elements' outer s, or in no orbital, as between the atoms. Most metals' empty p shells aren't projected on, so their neighbours' counts and shares take in part of that weight.", "These states are calculated without spin–orbit coupling, which would split W 5d.", "The remaining notes are on the crystal's structure and ground state.", "r²SCAN can give a metal moments that are too large, or that the real one lacks, and can choose the wrong order."], "values": {"filled_shells": {"Ti 3d": {"electrons_per_atom": 3.0, "centre_eV": -1.79, "lower_mark_eV": -3.5, "upper_mark_eV": -0.5}, "W 5d": {"electrons_per_atom": 5.0, "centre_eV": -2.93, "lower_mark_eV": -4.1, "upper_mark_eV": -1.2}, "Mn 3d": {"electrons_per_atom": 6.0, "centre_eV": -1.72, "lower_mark_eV": -3.2, "upper_mark_eV": -0.5}}, "states_at_the_fermi_level_per_eV_per_atom": 0.73, "mean_states_per_eV_per_atom_in_ranges_from_the_fermi_level": {"−1.5 to 0 eV": 1.46, "−0.3 to 0 eV": 0.88, "0 to 0.3 eV": 0.57, "0 to 1.5 eV": 0.69}, "shares_at_the_fermi_level_percent": {"Mn 3d": 58, "Ti 3d": 25, "W 5d": 2, "the rest": 14}, "states_at_the_fermi_level_per_eV_per_atom_of_its_element": {"Ti 3d": 0.45, "W 5d": 0.19, "Mn 3d": 0.85}}, "structure": {"cell": {"a": 4.226, "b": 12.652, "c": 5.963}, "sites": [["Ti", "2a", 0, 0, 0], ["Ti", "4i", 0, 0.3332, 0], ["Ti", "4j", 0, 0.3321, 0.5], ["W", "2d", 0, 0, 0.5], ["Mn", "4l", 0, 0.5, 0.2547], ["Mn", "8n", 0, 0.1647, 0.252]], "relaxed_in": "r²SCAN", "starting_structure": "a guess, made by putting other elements into another crystal's structure, and relaxing or resizing it with learned potentials"}, "ground_state": {"method": "r²SCAN", "program": "our DFT code", "energy_above_hull_meV_per_atom": 23, "magnetic_order": "ferrimagnetic"}, "notes_on_the_results": {"notes": ["Within 1.5 eV of the Fermi level the density of states, per eV and atom and averaged over about 0.1 eV, is highest (2.13) at −1.35 eV. Within 1.5 eV of the Fermi level it is lowest (0.33) at +0.45 eV."]}, "run_times": {"this_property": ["Our DFT code, r²SCAN single point with density of states (12 atoms, 486 k-points, 2,816-point k-mesh for the density of states, spin-polarised): 98 s on 16 vCPUs (AMD EPYC)."]}}